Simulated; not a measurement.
{"material": "amorphous Al₄₄Si₄₂Y₁₄ oxide", "family": "silicate, aluminate and oxynitride glasses", "design": {"Al": 44, "Mg": 0, "Sr": 0, "La": 0, "Y": 14, "Sc": 0, "Ta": 0, "Ti": 0, "nitrogen": 0}, "nominal_atomic_percent": {"Al": 16.24, "Si": 15.5, "Y": 5.17, "O": 63.1}, "method": "One small cell of this glass, which a learned potential quenched from the melt. r²SCAN in the DFT code relaxed the atoms without spin, in a cell whose volume the potential had set, and HSE06 was run on the result. A gap lies between a cell's highest filled and lowest empty levels at Γ, so tail and defect states count. The formation energy is from the elements' crystals and O₂ and N₂ molecules, with no correction. The quench is many orders of magnitude faster than any real melt's, and the glass has no hydrogen or pores, so a deposited film may be denser or lighter. This composition may crystallise or unmix when it is really melted.", "check_against_measurements": "None of these values has been checked against measurements.", "atoms_in_the_cell": {"Al": 12, "O": 48, "Si": 12, "Y": 4}, "shows_crystalline_order": false, "formation_energy_ev_per_atom": -3.126, "r2scan_gap_ev": 4.523, "hse06_gap_ev": 5.625, "relaxation": {"converged": true, "steps": 7, "energy_change_ev": -0.08, "largest_force_left_ev_per_angstrom": 0.03}, "structure_from_the_learned_potential": {"cubic_cell_side_angstrom": 10.03, "positions_angstrom": {"Al": [[3.379, 3.474, 3.557], [8.496, 5.459, 4.204], [3.342, 3.397, 8.855], [5.55, 3.083, 7.062], [0.734, 7.883, 4.215], [9.957, 0.769, 8.674], [5.846, 5.643, 3.485], [3.206, 0.209, 8.651], [5.69, 1.758, 9.955], [8.446, 8.705, 3.465], [1.144, 3.357, 1.267], [0.613, 0.33, 1.766]], "O": [[7.101, 1.93, 3.297], [5.716, 7.442, 6.791], [8.754, 6.857, 0.296], [4.32, 4.896, 4.242], [9.983, 5.194, 8.79], [2.509, 3.997, 2.127], [8.238, 9.652, 4.987], [5.043, 0.67, 1.215], [8.937, 0.142, 7.34], [0.888, 3.778, 6.859], [0.089, 1.582, 5.439], [9.132, 7.104, 3.973], [7.676, 9.082, 1.987], [0.137, 2.035, 1.839], [4.289, 9.51, 7.366], [1.339, 6.551, 0.717], [7.398, 1.226, 0.408], [0.172, 9.147, 2.982], [5.628, 9.955, 4.354], [7.28, 8.78, 9.391], [3.122, 6.912, 7.181], [4.998, 5.572, 1.869], [6.152, 1.803, 8.173], [5.984, 7.413, 3.653], [9.583, 9.943, 0.247], [3.441, 9.073, 9.948], [7.16, 5.79, 5.302], [1.884, 6.592, 4.057], [9.524, 4.109, 4.636], [3.906, 1.795, 9.256], [3.903, 8.227, 5.079], [7.382, 4.909, 2.95], [3.952, 8.623, 2.505], [6.008, 2.024, 5.699], [2.037, 3.352, 4.714], [6.125, 3.515, 0.484], [4.406, 2.135, 3.574], [2.325, 0.52, 1.732], [3.808, 3.564, 7.155], [1.653, 3.416, 9.482], [9.81, 4.526, 1.234], [7.855, 6.747, 7.786], [9.431, 2.473, 8.715], [1.572, 0.576, 8.291], [6.212, 4.674, 7.357], [0.678, 8.941, 5.609], [6.272, 6.226, 9.791], [4.011, 4.777, 9.666]], "Si": [[5.795, 1.577, 4.112], [4.155, 8.013, 6.683], [0.376, 3.695, 8.421], [4.913, 8.577, 3.852], [3.713, 9.816, 1.322], [0.547, 3.13, 5.34], [7.916, 9.752, 0.569], [10.016, 5.856, 0.268], [9.611, 0.057, 5.821], [7.517, 7.136, 9.333], [6.711, 6.089, 6.809], [5.402, 4.996, 0.393]], "Y": [[6.62, 0.1, 6.861], [8.022, 3.051, 1.8], [2.817, 5.254, 5.9], [2.878, 6.309, 2.109]]}}, "structure_relaxed_by_dft": {"cubic_cell_side_angstrom": 10.03, "positions_angstrom": {"Al": [[3.372, 3.471, 3.556], [8.512, 5.471, 4.212], [3.336, 3.364, 8.87], [5.513, 3.081, 7.039], [0.784, 7.896, 4.236], [9.956, 0.764, 8.678], [5.847, 5.63, 3.497], [3.195, 0.204, 8.657], [5.689, 1.746, 9.963], [8.502, 8.725, 3.465], [1.149, 3.345, 1.283], [0.634, 0.339, 1.766]], "O": [[7.105, 1.953, 3.29], [5.701, 7.46, 6.751], [8.76, 6.833, 0.302], [4.321, 4.877, 4.279], [9.991, 5.192, 8.776], [2.502, 4.022, 2.136], [8.267, 9.671, 4.977], [5.065, 0.672, 1.24], [8.933, 0.146, 7.337], [0.89, 3.763, 6.873], [0.087, 1.587, 5.442], [9.167, 7.119, 3.982], [7.701, 9.099, 2.008], [0.127, 2.034, 1.857], [4.302, 9.519, 7.379], [1.336, 6.565, 0.707], [7.403, 1.211, 0.378], [0.225, 9.154, 2.992], [5.649, 9.958, 4.296], [7.273, 8.741, 9.433], [3.122, 6.935, 7.16], [4.988, 5.518, 1.891], [6.145, 1.807, 8.153], [5.901, 7.394, 3.645], [9.588, 9.936, 0.255], [3.448, 9.077, 9.952], [7.17, 5.808, 5.295], [1.919, 6.597, 4.059], [9.555, 4.142, 4.657], [3.915, 1.771, 9.282], [3.872, 8.3, 5.084], [7.401, 4.922, 2.951], [3.907, 8.656, 2.508], [5.974, 2.013, 5.671], [2.038, 3.344, 4.714], [6.137, 3.494, 0.499], [4.404, 2.136, 3.53], [2.335, 0.58, 1.686], [3.771, 3.532, 7.169], [1.651, 3.397, 9.493], [9.817, 4.515, 1.218], [7.824, 6.714, 7.803], [9.428, 2.464, 8.726], [1.567, 0.584, 8.284], [6.125, 4.697, 7.303], [0.701, 8.952, 5.631], [6.277, 6.181, 9.818], [4.011, 4.746, 9.675]], "Si": [[5.789, 1.576, 4.075], [4.145, 8.04, 6.674], [0.379, 3.675, 8.43], [4.874, 8.595, 3.844], [3.716, 9.843, 1.312], [0.562, 3.128, 5.348], [7.926, 9.736, 0.573], [0.002, 5.84, 0.26], [9.621, 0.06, 5.832], [7.51, 7.099, 9.351], [6.683, 6.104, 6.797], [5.393, 4.96, 0.415]], "Y": [[6.599, 0.135, 6.835], [8.025, 3.047, 1.784], [2.817, 5.258, 5.905], [2.879, 6.314, 2.089]]}}, "run_times": ["a learned potential's quench at 7 K/ps in LAMMPS, 4 melts to a run, 4 runs (401 atoms): 3,879 to 4,939 s each on 4 vCPUs (AMD EPYC).", "a learned potential's quench of 6 small cells in LAMMPS (76 atoms): 242 s on 4 vCPUs (AMD EPYC).", "r²SCAN relaxation, 6 runs (76 to 81 atoms): 20 to 42 s each on 16 vCPUs (AMD EPYC, Intel Xeon).", "r²SCAN single point, 6 runs (76 to 81 atoms): 5 to 8 s each on 16 vCPUs (AMD EPYC, Intel Xeon).", "HSE06 single point, 6 runs (76 to 81 atoms): 11 to 16 s each on 16 vCPUs (AMD EPYC, Intel Xeon)."]}